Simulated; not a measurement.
{"formula": "Ag3(AsO4)2", "space_group": "P2_1/c", "property": "a calculation that gave no result", "of": {"calculation": "magnetocrystalline anisotropy", "settings": {"functional": "r2SCAN", "self-consistent": false}}, "method": {"name": "magnetocrystalline anisotropy, for the crystal as relaxed in r²SCAN", "program": "dft"}, "notes": ["The remaining notes are on the crystal's structure and ground state.", "r²SCAN can choose the wrong magnetic order, or give one to a crystal that really has none."], "caution": "The crystal's structure or ground state is in some doubt; see the notes after the results.", "structure": {"cell": {"a": 5.847, "b": 11.99, "c": 5.442, "beta": 112.47}, "sites": [["Ag", "2a", 0, 0, 0], ["Ag", "4e", 0.363, 0.1538, 0.7015], ["As", "4e", 0.2492, 0.6215, 0.0967], ["O", "4e", -0.0089, 0.2061, 0.459], ["O", "4e", 0.2142, -0.0015, 0.7566], ["O", "4e", 0.2923, 0.5782, 0.816], ["O", "4e", 0.5194, 0.6781, 0.3054]], "relaxed_in": "r²SCAN", "starting_structure": "a guess, made by putting other elements into another crystal's structure, and relaxing or resizing it with learned potentials"}, "ground_state": {"method": "r²SCAN", "program": "dft", "energy_above_hull_meV_per_atom": 40, "magnetic_order": "ferrimagnetic"}, "notes_on_the_results": {"notes": ["The anisotropy is not settled, since second variation couldn't be solved, and self-consistent runs alone aren't made for an order of so low a symmetry. The finest k-mesh has 48 points, with a smearing of 0.05 eV.", "The remaining notes are on the crystal's structure and ground state.", "The crystal's relaxation moved far from the starting structure.", "Without a U, the gap in r²SCAN of a compound with moments on an open d shell can be several times too narrow."]}, "run_times": {"this_calculation": ["r²SCAN single point with force-theorem magnetic anisotropy, stopped by an error (26 atoms, 48 k-points, spin-polarised): 70 s on 16 vCPUs (AMD EPYC).", "r²SCAN single point (26 atoms, 48 k-points, spin-polarised): 32 s on 16 vCPUs (AMD EPYC).", "pymatgen, Ewald sums of magnetic dipoles: 1 s on 4 vCPUs (AMD EPYC).", "Together these used 27 vCPU-minutes."]}}